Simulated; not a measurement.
{"subject": "Diffusion of Cl in place of Si, with one Si vacancy, along the Σ11 (113)[1-10] symmetric tilt boundary of NiSi2 (fluorite)", "series": ["Vacancies, alone or with a guest, diffusing along the Σ11 (113)[1-10] symmetric tilt boundary of NiSi2 (fluorite), in which the moving element changes", "Diffusion of Cl in place of Si, with one Si vacancy, along grain boundaries of NiSi2 (fluorite), in which the boundary changes"], "method": "Plane-wave PAW r²SCAN, at a cutoff of 480 eV, with no spin–orbit coupling, zero-point energy, tunnelling or entropy. The periodic cell has 126 sites and one defect, 8.5 Å from its images. Its size is fixed, as are the atoms at its second boundary, 11.7 Å away. The perfect crystal's cell has 96 sites, and meshes that are about as dense. A learned potential proposed the defect's forms and the hops between them, some of several atoms at once, within about 4.5 Å of the boundary. An optimiser of ours then relaxed on r²SCAN's forces the forms that might be lowest, and the forms and saddles of the lowest routes, aiming at 0.03 eV/Å, on 5 k-points and with a Gaussian smearing of 0.25 eV. Those runs had no spin. It passed by those of the host's hops that the potential, corrected by the case's DFT results, put about 0.3 eV or more under their route's top. Hops in which atoms pass from site to site in a ring round the cell, or that take an antisite about half its width from the rest of the defect, were left out. Each relaxed hop was traced from end to end, in steps that move no atom by more than about 1 Å, so a short one may have no points but its ends and its top. No frequencies were calculated. Each energy is a single point on 35 k-points, with a search for lower electronic states, extrapolated from a smearing of 0.15 eV. There the program solves a few k-points and interpolates to the rest, and the search's trials take a coarser mesh. The other methods are such single points on r²SCAN's deciding structures, on 35 k-points, scaled to their own volume of NiSi2: PBEsol (390 eV, lengths × 1.0007) and RPBE (390 eV, lengths × 1.0174). Lengths, charges and moments are r²SCAN's. A route is a chain of hops that carries Cl on without end, at least partly along the named direction, and its migration barrier is its highest point over that defect's lowest form. A guest and its vacancy or extra atom travel together, within about half the cell's width, so routes on which they part are left out. Of the host's atoms only Si was sent from site to site, so forms and routes with antisites weren't sought, though any that turned up count. They could raise or lower the barrier. Each migration barrier counts from the lowest state in its own cell, so where the boundary binds the mover it can have a higher one than the crystal and still carry more.", "known_errors": "In random cases without a gap, a second search, twice as hard and on another potential, changed the easiest direction's value by 0.03 eV on average (2% of the mean value), and by over 0.1 eV in 4 of 32, and the other direction's by 0.02 eV on average (1% of the mean value), and by over 0.1 eV in 3 of 32. In tests, mostly of metals' grain boundaries, a new search in a cell of about twice the area changed the easiest direction's value by 0.15 eV on average (8% of the mean value), and by over 0.1 eV in 7 of 12, and the other direction's by 0.13 eV on average (6% of the mean value), and by over 0.1 eV in 3 of 11. One ordered boundary or interface at 0 K isn't a real one, which is more disordered and has many routes. ", "lab_check": "Too few measurements could be compared to pass or fail our migration barriers in conducting compounds. The mean error of r²SCAN was 1.56 eV for 3 loosely measured activation energies of guests in films of TiN (205% of their size, with all of ours too high). Such measurements disagree widely, and a film may have open gaps between its grains.", "clean_boundary": {"method": "r²SCAN", "crystal": "fluorite", "sigma": 11, "disorientation_deg": 50.48, "energy_J_m2": 0.734, "excess_volume_A": 0.31, "work_of_separation_J_m2": 2.15, "roomiest_hole_radius_A": 2.31, "roomiest_hole_radius_in_the_bulk_A": 2.33, "repeat_in_coincidence_cells": 1, "found_by": "A search of 2,707 trials on interatomic potentials, ranked by the learned PET-MAD, varied the grains' slide, the boundary's number of atoms and its repeat, at the crystal's composition. r²SCAN relaxed the lowest candidates, and this is the lowest of those that ended soundly, or the simplest that ties with it.", "parted_faces": "That work of separation is to the faces that its cut leaves. "}, "in_the_perfect_crystal": [{"defect": "Cl in place of Si, with one Si vacancy", "searched": {"PET-MAD": {"starts": 109, "forms": 14, "paths": 148}, "r²SCAN": {"forms": 3, "paths": 3, "further_tops_looked_at": 4}}, "forms": [{"form": "A", "Cl": {"neighbours_A": {"Ni": [2.17, 2.17]}, "next_atom_beyond_those_A": 2.88, "Voronoi_volume_A3": 18.4, "from_the_nearest_Si_site_A": 1.33, "Bader_charge_e": -0.6}, "emptiest_Si_site_before_it_was_emptied": {"neighbours_A": {"Ni": [2.33, 2.33, 2.33, 2.33], "Si": [2.69, 2.69, 2.69, 2.69, 2.69, 2.69]}, "next_atom_beyond_those_A": 3.81, "Voronoi_volume_A3": 14.0}, "nearest_atom_to_that_site_now_A": 1.42, "Cl_to_that_A": 1.42, "over_the_lowest_form_eV": {"r²SCAN": 0.0}}, {"form": "B", "Cl": {"neighbours_A": {"Si": [2.16], "Ni": [2.2, 2.25]}, "next_atom_beyond_those_A": 2.79, "Voronoi_volume_A3": 16.4, "from_the_nearest_Si_site_A": 1.03, "Bader_charge_e": -0.75}, "emptiest_Si_site_before_it_was_emptied": {"neighbours_A": {"Ni": [2.33, 2.33, 2.33, 2.33], "Si": [2.69, 2.69, 2.69, 2.69, 2.69, 2.69]}, "next_atom_beyond_those_A": 3.81, "Voronoi_volume_A3": 14.0}, "nearest_atom_to_that_site_now_A": 2.16, "Cl_to_that_A": 3.05, "over_the_lowest_form_eV": {"r²SCAN": 1.45}}], "main_hops": [{"hop": 1, "between_forms": ["B", "B"], "atoms_that_move_A": [["Cl", 1.16]], "Cl_at_the_top": {"neighbours_A": {"Ni": [2.22, 2.23], "Si": [2.25]}, "next_atom_beyond_those_A": 2.69, "Voronoi_volume_A3": 16.0, "Bader_charge_e": -0.73}, "top_over_its_two_ends_eV": {"r²SCAN": [0.04, 0.04]}, "top_over_the_lowest_form_eV": {"r²SCAN": 1.49}}, {"hop": 2, "between_forms": ["A", "B"], "atoms_that_move_A": [["Si", 2.17]], "Si_at_the_top": {"neighbours_A": {"Ni": [2.15, 2.21], "Cl": [2.28]}, "next_atom_beyond_those_A": 2.75, "Voronoi_volume_A3": 15.7, "Bader_charge_e": 0.81}, "top_over_its_two_ends_eV": {"r²SCAN": [1.8, 0.35]}, "top_over_the_lowest_form_eV": {"r²SCAN": 1.8}}], "lowest_route_in_any_direction": {"hops_in_a_repeat": 14, "repeat_A": 5.39, "highest_hop": 2, "migration_barrier_eV": {"r²SCAN": 1.8, "PBEsol": 1.6, "RPBE": 1.55}}}], "at_the_boundary": [{"defect": "Cl in place of Si, with one Si vacancy", "searched": {"PET-MAD": {"starts": 536, "forms": 218, "paths": 1384}, "r²SCAN": {"forms": 59, "paths": 32, "further_tops_looked_at": 36}}, "forms": [{"form": "A", "Cl": {"height_A": 0.0, "neighbours_A": {"Si": [2.22], "Ni": [2.22, 2.22]}, "next_atom_beyond_those_A": 2.95, "Voronoi_volume_A3": 17.5, "from_the_nearest_Si_site_A": 0.55, "Bader_charge_e": -0.72}, "emptiest_Si_site_before_it_was_emptied": {"height_A": 0.0, "neighbours_A": {"Ni": [2.37, 2.37, 2.4], "Si": [2.4, 2.45, 2.66, 2.66]}, "next_atom_beyond_those_A": 3.23, "Voronoi_volume_A3": 14.8}, "nearest_atom_to_that_site_now_A": 1.68, "Cl_to_that_A": 5.3, "host_atoms_well_off_their_sites": 2, "over_the_lowest_form_eV": {"r²SCAN": 0.0}}, {"form": "B", "Cl": {"height_A": 0.03, "neighbours_A": {"Ni": [2.22, 2.26], "Si": [2.28]}, "next_atom_beyond_those_A": 3.12, "Voronoi_volume_A3": 18.1, "from_the_nearest_Si_site_A": 0.86, "Bader_charge_e": -0.68}, "emptiest_Si_site_before_it_was_emptied": {"height_A": 0.0, "neighbours_A": {"Ni": [2.29, 2.29, 2.5], "Si": [2.4, 2.45, 2.54, 2.54]}, "next_atom_beyond_those_A": 3.35, "Voronoi_volume_A3": 15.3}, "nearest_atom_to_that_site_now_A": 1.87, "Cl_to_that_A": 1.87, "over_the_lowest_form_eV": {"r²SCAN": 0.01}}, {"form": "C", "Cl": {"height_A": 0.03, "neighbours_A": {"Ni": [2.22, 2.26], "Si": [2.29]}, "next_atom_beyond_those_A": 3.11, "Voronoi_volume_A3": 18.1, "from_the_nearest_Si_site_A": 0.83, "Bader_charge_e": -0.68}, "emptiest_Si_site_before_it_was_emptied": {"height_A": 0.0, "neighbours_A": {"Ni": [2.37, 2.37, 2.4], "Si": [2.4, 2.45, 2.66, 2.66]}, "next_atom_beyond_those_A": 3.23, "Voronoi_volume_A3": 14.8}, "nearest_atom_to_that_site_now_A": 1.6, "Cl_to_that_A": 1.6, "host_atoms_well_off_their_sites": 4, "over_the_lowest_form_eV": {"r²SCAN": 0.02}}, {"form": "D", "Cl": {"height_A": 0.01, "neighbours_A": {"Si": [2.29], "Ni": [2.36, 2.37]}, "next_atom_beyond_those_A": 3.12, "Voronoi_volume_A3": 19.1, "from_the_nearest_Si_site_A": 1.12, "Bader_charge_e": -0.62}, "emptiest_Si_site_before_it_was_emptied": {"height_A": 0.0, "neighbours_A": {"Ni": [2.37, 2.37, 2.4], "Si": [2.4, 2.45, 2.66, 2.66]}, "next_atom_beyond_those_A": 3.23, "Voronoi_volume_A3": 14.8}, "nearest_atom_to_that_site_now_A": 1.66, "Cl_to_that_A": 4.94, "host_atoms_well_off_their_sites": 3, "over_the_lowest_form_eV": {"r²SCAN": 0.54}}, {"form": "E", "Cl": {"height_A": 0.72, "neighbours_A": {"Ni": [2.28, 2.3, 2.47]}, "next_atom_beyond_those_A": 2.82, "Voronoi_volume_A3": 19.4, "from_the_nearest_Si_site_A": 0.85, "Bader_charge_e": -0.52}, "emptiest_Si_site_before_it_was_emptied": {"height_A": 1.33, "neighbours_A": {"Ni": [2.34, 2.35, 2.38, 2.41], "Si": [2.6, 2.66, 2.66, 2.74, 2.76]}, "next_atom_beyond_those_A": 3.23, "Voronoi_volume_A3": 14.8}, "nearest_atom_to_that_site_now_A": 2.16, "Cl_to_that_A": 2.41, "host_atoms_well_off_their_sites": 4, "over_the_lowest_form_eV": {"r²SCAN": 1.25}}, {"form": "F", "Cl": {"height_A": 0.57, "neighbours_A": {"Ni": [2.22, 2.23]}, "next_atom_beyond_those_A": 2.66, "Voronoi_volume_A3": 18.2, "from_the_nearest_Si_site_A": 0.78}, "emptiest_Si_site_before_it_was_emptied": {"height_A": 2.09, "neighbours_A": {"Ni": [2.33, 2.34, 2.36, 2.38], "Si": [2.54, 2.6, 2.71, 2.74, 2.76, 2.85]}, "next_atom_beyond_those_A": 3.77, "Voronoi_volume_A3": 14.1}, "nearest_atom_to_that_site_now_A": 1.98, "Cl_to_that_A": 1.98, "host_atoms_well_off_their_sites": 2, "over_the_lowest_form_eV": {"r²SCAN": 1.33}}, {"form": "G", "Cl": {"height_A": 1.54, "neighbours_A": {"Ni": [2.29, 2.34, 2.34]}, "next_atom_beyond_those_A": 2.79, "Voronoi_volume_A3": 18.1, "from_the_nearest_Si_site_A": 0.76, "Bader_charge_e": -0.57}, "emptiest_Si_site_before_it_was_emptied": {"height_A": 0.0, "neighbours_A": {"Ni": [2.37, 2.37, 2.4], "Si": [2.4, 2.45, 2.66, 2.66]}, "next_atom_beyond_those_A": 3.23, "Voronoi_volume_A3": 14.8}, "nearest_atom_to_that_site_now_A": 1.75, "Cl_to_that_A": 4.97, "host_atoms_well_off_their_sites": 3, "over_the_lowest_form_eV": {"r²SCAN": 1.52}}, {"form": "H", "Cl": {"height_A": 1.59, "neighbours_A": {"Ni": [2.26, 2.34, 2.35]}, "next_atom_beyond_those_A": 2.78, "Voronoi_volume_A3": 19.0, "from_the_nearest_Si_site_A": 0.93, "Bader_charge_e": -0.56}, "emptiest_Si_site_before_it_was_emptied": {"height_A": 2.09, "neighbours_A": {"Ni": [2.33, 2.34, 2.36, 2.38], "Si": [2.54, 2.6, 2.71, 2.74, 2.76, 2.85]}, "next_atom_beyond_those_A": 3.77, "Voronoi_volume_A3": 14.1}, "nearest_atom_to_that_site_now_A": 2.14, "Cl_to_that_A": 2.18, "host_atoms_well_off_their_sites": 3, "over_the_lowest_form_eV": {"r²SCAN": 1.87}}], "main_hops": [{"hop": 1, "between_forms": ["one that isn't listed", "one that isn't listed"], "atoms_that_move_A": [["Cl", 1.74], ["Si", 1.42], ["Si", 1.28], ["Si", 1.18], ["Si", 1.15], ["Si", 1.05]], "Cl_at_the_top": {"height_A": 0.24, "neighbours_A": {"Ni": [2.23, 2.45, 2.45], "Si": [2.6, 2.63]}, "next_atom_beyond_those_A": 3.16, "Voronoi_volume_A3": 18.7, "Bader_charge_e": -0.57}, "top_over_the_lowest_form_eV": {"r²SCAN": 1.69}}, {"hop": 2, "between_forms": ["one that isn't listed", "one that isn't listed"], "atoms_that_move_A": [["Cl", 1.74], ["Si", 1.41], ["Si", 1.29], ["Si", 1.18], ["Si", 1.16], ["Si", 1.06]], "Cl_at_the_top": {"height_A": 0.76, "neighbours_A": {"Ni": [2.2, 2.23]}, "next_atom_beyond_those_A": 2.71, "Voronoi_volume_A3": 18.9, "Bader_charge_e": -0.58}, "top_over_the_lowest_form_eV": {"r²SCAN": 1.71}}, {"hop": 3, "between_forms": ["one that isn't listed", "one that isn't listed"], "atoms_that_move_A": [["Si", 2.32], ["Cl", 0.94]], "Cl_at_the_top": {"height_A": 0.41, "neighbours_A": {"Ni": [2.32, 2.49, 3.0], "Si": [2.64, 2.85, 2.94, 2.98]}, "next_atom_beyond_those_A": 3.04, "Voronoi_volume_A3": 19.4, "Bader_charge_e": -0.53}, "top_over_the_lowest_form_eV": {"r²SCAN": 1.72}}, {"hop": 4, "between_forms": ["E", "D"], "atoms_that_move_A": [["Si", 2.28], ["Cl", 1.44]], "Cl_at_the_top": {"height_A": 0.41, "neighbours_A": {"Ni": [2.32, 2.5, 3.0], "Si": [2.62, 2.85, 2.94, 2.98]}, "next_atom_beyond_those_A": 3.04, "Voronoi_volume_A3": 19.4, "Bader_charge_e": -0.54}, "top_over_its_two_ends_eV": {"r²SCAN": [0.49, 1.2]}, "top_over_the_lowest_form_eV": {"r²SCAN": 1.74}}, {"hop": 5, "between_forms": ["F", "A"], "atoms_that_move_A": [["Si", 3.62], ["Cl", 1.07]], "Cl_at_the_top": {"height_A": 0.41, "neighbours_A": {"Ni": [2.28, 2.5], "Si": [2.35, 2.42]}, "next_atom_beyond_those_A": 2.91, "Voronoi_volume_A3": 16.5, "Bader_charge_e": -0.7}, "top_over_its_two_ends_eV": {"r²SCAN": [0.74, 2.07]}, "top_over_the_lowest_form_eV": {"r²SCAN": 2.07}}, {"hop": 6, "between_forms": ["G", "H"], "atoms_that_move_A": [["Si", 2.37], ["Si", 1.14]], "Si_at_the_top": {"height_A": 0.36, "neighbours_A": {"Ni": [2.21, 2.21, 2.67], "Si": [2.38, 2.42]}, "next_atom_beyond_those_A": 3.01, "Voronoi_volume_A3": 16.5, "Bader_charge_e": 0.42}, "top_over_its_two_ends_eV": {"r²SCAN": [0.97, 0.62]}, "top_over_the_lowest_form_eV": {"r²SCAN": 2.49}}], "lowest_route_along_[1-10]": {"highest_hop": 4, "migration_barrier_eV": {"r²SCAN": 1.74, "PBEsol": 1.65, "RPBE": 1.41}}, "lowest_route_along_[33-2]": {"highest_hop": 6, "migration_barrier_eV": {"r²SCAN": 2.49, "PBEsol": 2.26, "RPBE": 2.0}}}], "result": {"in the perfect crystal": {"migration_barrier_eV": {"r²SCAN": 1.8, "PBEsol": 1.6, "RPBE": 1.55}}, "along [1-10]": {"migration_barrier_eV": {"r²SCAN": 1.74, "PBEsol": 1.65, "RPBE": 1.41}}, "along [33-2]": {"migration_barrier_eV": {"r²SCAN": 2.49, "PBEsol": 2.26, "RPBE": 2.0}}, "segregation_energy_eV_negative_if_bound": {"r²SCAN": -1.02, "PBEsol": -1.07, "RPBE": -1.09}, "easiest_top_over_the_lowest_state_in_the_perfect_crystal_eV": {"r²SCAN": 0.71, "PBEsol": 0.58, "RPBE": 0.32}, "easiest_direction_less_the_perfect_crystal_eV": {"r²SCAN": -0.06, "PBEsol": 0.05, "RPBE": -0.14}, "agreement": "In r²SCAN and RPBE the migration barrier is lower along the boundary. In PBEsol the difference is within 0.05 eV of zero. They span 0.19 eV, or 136% of the largest.", "with_the_segregation_energy_counted": {"about": "That difference plus the segregation energy is the change in the activation energy of the flux that this defect carries, while it's dilute and in equilibrium with the perfect crystal. A strongly bound one soon fills its sites, and then gains less. Another defect may carry more.", "easiest_direction_less_the_perfect_crystal_eV": {"r²SCAN": -1.09, "PBEsol": -1.03, "RPBE": -1.23}, "agreement": "The methods agree on the sign. In r²SCAN, PBEsol and RPBE that flux has a lower activation energy along the boundary. They span 0.20 eV, or 16% of the largest."}, "log10_rates": {"about": "The common logarithm of (kT/h) exp(−E/kT), per second, with that migration barrier as E. The prefactor is assumed, and entropies and correlation are left out, so it may be off by a few powers of ten. It's for a defect that is already there.", "at_100_C": {"easiest direction": {"r²SCAN": -10.6, "PBEsol": -9.4, "RPBE": -6.2, "spread": 4.4}, "perfect crystal": {"r²SCAN": -11.4, "PBEsol": -8.7, "RPBE": -8.0, "spread": 3.4}}, "at_400_C": {"easiest direction": {"r²SCAN": 0.1, "PBEsol": 0.8, "RPBE": 2.6, "spread": 2.5}, "perfect crystal": {"r²SCAN": -0.3, "PBEsol": 1.2, "RPBE": 1.5, "spread": 1.8}}}}, "structures": {"of": "Cl in place of Si, with one Si vacancy, at the boundary, relaxed in r²SCAN", "cell_A": [[5.7128, -6.3158, 0.0], [5.7128, 6.3158, 0.0], [0.0, 0.0, 23.3645]], "boundary_at_z_A": 11.68, "symbols": "Ni Ni Ni Ni Ni Ni Ni Ni Ni Si Si Si Si Si Si Si Si Si Si Si Si Ni Ni Ni Ni Ni Ni Ni Ni Ni Ni Ni Ni Ni Ni Ni Ni Ni Ni Ni Ni Ni Ni Ni Ni Ni Ni Ni Ni Ni Ni Ni Ni Ni Si Si Si Si Si Si Si Si Si Si Si Si Si Si Si Si Si Si Si Si Si Si Si Si Si Si Si Si Si Si Si Si Si Si Si Si Si Si Si Si Si Si Si Si Si Si Si Si Si Si Si Si Si Si Si Si Si Si Si Si Si Si Si Si Si Si Si Si Si Si Cl", "lowest_form_A": [[1.74, 0.5, 0.0], [1.96, 3.96, 1.94], [1.96, 3.96, 21.42], [5.55, 0.5, 0.0], [5.77, 3.96, 1.94], [5.77, 3.96, 21.42], [9.36, 0.5, 0.0], [9.58, 3.96, 1.94], [9.58, 3.96, 21.42], [1.29, 2.95, 0.0], [3.23, 4.45, 0.0], [5.58, 6.23, 1.33], [5.58, 6.23, 22.03], [5.1, 2.95, 0.0], [7.04, 4.45, 0.0], [9.38, 6.23, 1.33], [9.38, 6.23, 22.03], [8.91, 2.95, 0.0], [10.85, 4.45, 0.0], [13.19, 6.23, 1.33], [13.19, 6.23, 22.03], [3.79, 1.08, 3.35], [3.8, 4.6, 5.15], [1.91, 1.72, 6.58], [1.84, 5.26, 8.29], [3.78, 2.36, 9.73], [3.78, 5.77, 11.68], [3.77, 2.36, 13.64], [1.84, 5.26, 15.08], [1.91, 1.72, 16.79], [3.8, 4.6, 18.21], [3.78, 1.08, 20.02], [7.6, 1.09, 3.36], [7.62, 4.59, 5.15], [5.69, 1.73, 6.55], [5.71, 5.23, 8.34], [7.6, 2.33, 9.79], [7.66, 5.77, 11.68], [7.6, 2.33, 13.58], [5.71, 5.22, 15.03], [5.68, 1.72, 16.82], [7.62, 4.59, 18.22], [7.6, 1.09, 20.0], [11.41, 1.08, 3.36], [11.42, 4.59, 5.12], [9.52, 1.7, 6.57], [9.51, 5.18, 8.33], [11.5, 2.34, 9.81], [11.38, 5.81, 11.68], [11.49, 2.34, 13.56], [9.51, 5.17, 15.04], [9.52, 1.7, 16.79], [11.42, 4.59, 18.24], [11.41, 1.08, 20.0], [1.86, 1.62, 2.09], [3.84, 3.44, 3.07], [1.9, 5.13, 3.86], [1.9, 0.54, 4.59], [3.79, 2.29, 5.36], [1.89, 4.03, 6.32], [3.8, 5.77, 7.14], [3.8, 1.16, 7.86], [1.9, 2.93, 8.65], [3.75, 4.7, 9.55], [-0.07, 0.03, 10.41], [1.36, 1.72, 11.68], [-0.07, 0.03, 12.96], [3.75, 4.69, 13.81], [1.9, 2.93, 14.72], [3.8, 1.15, 15.51], [3.8, 5.77, 16.23], [1.89, 4.03, 17.04], [3.79, 2.29, 18.01], [1.9, 0.53, 18.77], [1.9, 5.13, 19.5], [3.84, 3.43, 20.29], [1.86, 1.62, 21.27], [5.68, 1.62, 2.09], [7.64, 3.44, 3.07], [5.71, 5.13, 3.87], [5.7, 0.53, 4.58], [7.61, 2.28, 5.38], [5.71, 4.03, 6.33], [7.61, 5.77, 7.13], [7.6, 1.2, 7.82], [5.73, 2.88, 8.62], [7.6, 4.69, 9.62], [3.79, 0.08, 10.34], [6.53, 1.66, 11.68], [8.34, 3.44, 11.68], [3.79, 0.08, 13.03], [7.6, 4.68, 13.75], [5.72, 2.88, 14.74], [7.6, 1.2, 15.54], [7.61, 5.77, 16.24], [5.71, 4.03, 17.03], [7.61, 2.28, 17.99], [5.69, 0.53, 18.78], [5.71, 5.13, 19.49], [7.64, 3.44, 20.3], [5.67, 1.62, 21.27], [9.48, 1.62, 2.1], [11.45, 3.43, 3.06], [9.51, 5.13, 3.86], [9.51, 0.53, 4.59], [11.42, 2.28, 5.38], [9.52, 4.01, 6.34], [11.39, 5.78, 7.09], [11.43, 1.18, 7.86], [9.54, 2.84, 8.68], [11.42, 4.69, 9.62], [7.68, -0.03, 10.36], [10.74, 3.42, 11.68], [7.68, -0.02, 13.01], [11.42, 4.68, 13.75], [9.54, 2.84, 14.69], [11.43, 1.18, 15.51], [11.39, 5.78, 16.27], [9.52, 4.0, 17.03], [11.42, 2.28, 17.99], [9.51, 0.53, 18.78], [9.51, 5.13, 19.5], [11.45, 3.43, 20.3], [9.48, 1.63, 21.26], [4.69, 2.89, 11.68]], "top_of_the_easiest_route_A": [[1.74, 0.5, 0.0], [1.96, 3.96, 1.94], [1.96, 3.96, 21.42], [5.55, 0.5, 0.0], [5.77, 3.96, 1.94], [5.77, 3.96, 21.42], [9.36, 0.5, 0.0], [9.58, 3.96, 1.94], [9.58, 3.96, 21.42], [1.29, 2.95, 0.0], [3.23, 4.45, 0.0], [5.58, 6.23, 1.33], [5.58, 6.23, 22.03], [5.1, 2.95, 0.0], [7.04, 4.45, 0.0], [9.38, 6.23, 1.33], [9.38, 6.23, 22.03], [8.91, 2.95, 0.0], [10.85, 4.45, 0.0], [13.19, 6.23, 1.33], [13.19, 6.23, 22.03], [3.79, 1.09, 3.34], [3.8, 4.61, 5.12], [1.9, 1.73, 6.49], [1.88, 5.26, 8.32], [3.78, 2.54, 9.71], [3.74, 5.89, 11.7], [3.82, 2.32, 13.52], [1.91, 5.24, 15.05], [1.91, 1.7, 16.82], [3.8, 4.58, 18.24], [3.79, 1.07, 20.02], [7.6, 1.09, 3.37], [7.6, 4.6, 5.12], [5.69, 1.73, 6.56], [5.7, 5.22, 8.29], [7.62, 2.34, 9.78], [7.43, 5.69, 11.76], [7.6, 2.33, 13.59], [5.66, 5.18, 15.06], [5.69, 1.7, 16.8], [7.6, 4.58, 18.23], [7.59, 1.08, 20.0], [11.4, 1.09, 3.35], [11.42, 4.62, 5.13], [9.53, 1.73, 6.58], [9.49, 5.2, 8.28], [11.55, 2.37, 9.71], [11.37, 5.6, 11.72], [11.46, 2.37, 13.72], [9.5, 5.19, 15.07], [9.51, 1.71, 16.83], [11.43, 4.58, 18.22], [11.41, 1.08, 20.01], [1.86, 1.63, 2.09], [3.84, 3.44, 3.06], [1.89, 5.14, 3.85], [1.89, 0.53, 4.55], [3.81, 2.29, 5.36], [1.9, 4.07, 6.28], [3.8, 5.79, 7.11], [3.78, 1.18, 7.9], [1.91, 2.95, 8.46], [3.79, 4.83, 9.61], [4.55, 3.55, 11.67], [-0.08, 0.17, 13.01], [3.77, 4.71, 13.74], [1.95, 2.9, 14.74], [3.79, 1.16, 15.49], [3.8, 5.78, 16.27], [1.91, 4.01, 17.04], [3.8, 2.27, 18.01], [1.9, 0.52, 18.79], [1.89, 5.13, 19.5], [3.84, 3.42, 20.31], [1.86, 1.62, 21.27], [5.68, 1.63, 2.1], [7.64, 3.43, 3.06], [5.7, 5.14, 3.86], [5.69, 0.55, 4.59], [7.61, 2.3, 5.38], [5.7, 4.04, 6.32], [7.61, 5.78, 7.11], [7.6, 1.2, 7.84], [5.74, 2.92, 8.63], [7.64, 4.76, 9.63], [4.47, 1.12, 11.29], [6.91, 3.45, 11.67], [10.79, 3.28, 11.71], [3.66, -0.11, 13.04], [7.54, 4.65, 13.8], [5.68, 2.85, 14.71], [7.61, 1.18, 15.54], [7.58, 5.76, 16.25], [5.7, 4.0, 17.05], [7.59, 2.28, 18.0], [5.7, 0.52, 18.78], [5.7, 5.12, 19.5], [7.64, 3.43, 20.3], [5.67, 1.62, 21.27], [9.48, 1.63, 2.09], [11.45, 3.44, 3.06], [9.51, 5.14, 3.86], [9.51, 0.55, 4.59], [11.41, 2.3, 5.35], [9.51, 4.03, 6.32], [11.39, 5.8, 7.14], [11.46, 1.18, 7.82], [9.54, 2.9, 8.7], [11.32, 4.7, 9.58], [7.46, 0.05, 10.39], [11.38, 0.12, 10.36], [8.88, 1.86, 11.68], [7.5, 0.04, 13.0], [11.42, 4.64, 13.82], [9.5, 2.85, 14.73], [11.42, 1.14, 15.57], [11.42, 5.76, 16.25], [9.51, 4.01, 17.06], [11.42, 2.28, 18.0], [9.51, 0.52, 18.79], [9.52, 5.12, 19.5], [11.46, 3.43, 20.3], [9.48, 1.62, 21.27], [1.83, 2.5, 11.28]]}, "run_times": ["search for forms and paths on the learned potential PET-MAD (125 atoms): 7,372 s on 16 vCPUs (AMD EPYC).", "r²SCAN relaxations of forms, paths and saddles in the DFT code, 93 runs (95 to 125 atoms): 44 to 3,266 s each on 8 vCPUs (AMD EPYC, AMD EPYC 9755, Intel Xeon).", "search for forms and paths on the learned potential PET-MAD, 19 runs (95 to 125 atoms): 4 to 2,178 s each on 8 vCPUs (AMD EPYC, Intel Xeon).", "r²SCAN single point, with a search for lower electronic states, in the DFT code, 14 runs (125 atoms): 29 to 46 s each on one H100.", "PBEsol stresses of the perfect crystal, for its lattice, in the DFT code (3 atoms): 6 s on 16 vCPUs (AMD EPYC).", "PBEsol single point, with a search for lower electronic states, in the DFT code, 6 runs (125 to 126 atoms): 17 to 23 s each on one H100.", "RPBE stresses of the perfect crystal, for its lattice, in the DFT code (3 atoms): 6 s on 16 vCPUs (AMD EPYC).", "RPBE single point, with a search for lower electronic states, in the DFT code, 6 runs (125 to 126 atoms): 17 to 21 s each on one H100.", "r²SCAN single point, with a search for lower electronic states, in the DFT code (126 atoms): 26 s on one H200.", "r²SCAN single point, with a search for lower electronic states, in the DFT code, 5 runs (95 to 96 atoms): 432 to 488 s each on 8 vCPUs (AMD EPYC, AMD EPYC 9755).", "PBEsol single point, with a search for lower electronic states, in the DFT code, 3 runs (95 to 96 atoms): 179 to 218 s each on 8 vCPUs (AMD EPYC, AMD EPYC 9755).", "RPBE single point, with a search for lower electronic states, in the DFT code, 3 runs (95 to 96 atoms): 232 to 262 s each on 8 vCPUs (AMD EPYC, AMD EPYC 9755)."]}